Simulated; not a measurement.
{"material": "R-3m SrSn₂As₂(0001) on F-43m GaP(110)", "family": "metals on semiconductors and insulators", "design": {"substrate": "GaP", "film": "SrSn2As2", "fit": 1}, "method": "One abrupt interface between two stoichiometric slabs in vacuum, at 0 K, with the film strained to the substrate. Indices are on the axes of each space group's standard setting. Each crystal was relaxed beforehand in r²SCAN+rVV10 in VASP. The learned potential PET-MAD ranked its faces and endings, and with D3 chose the arrangement, and but for magnetic metals and some other magnets set the film's thinning and inner displacements and each slab's far face, which DFT holds as they are. r²SCAN+rVV10 in our DFT code (PAW, 480 eV, dipole correction) relaxed up to 6 Å on each side of the interface, and the same atoms of each slab alone, for up to three pairs of endings. The values are those of the pair with the highest work of separation less the cost of its two cuts, which is the potential's less what the bare slabs gain in DFT. Band edges are those of the unstrained bulk crystals in HSE06, plus any spin–orbit shift from r²SCAN in VASP, lined up by the atoms' potentials in each slab's middle, and followed to the interface along any field there.", "check_against_measurements": {"summary": "The barriers were compared with published measurements on 249 pairs, whatever face was measured and with a pair's two barriers related by its measured gap, and were 0.45 eV off for electrons and 0.53 for holes (root mean square), with the largest misses on wide gaps. Their differences between two substrates under one metal beat predicting none, though for electrons only narrowly without the gaps of over 5 eV, but those between two metals on one substrate didn't: they were 0.44 eV off against 0.38, though 70% of those measured at 0.2 eV or more had the right sign. The works were compared with those of 62 pairs, mostly from liquid drops on ceramics or glass and then raised by 28% (the median by which the solid metals' calculated surface energies exceed their liquids' measured surface tensions), and were 0.76 J/m² too high on average, most of all on nitrides, SiC and diamond, and their differences were worse than predicting none (1.04 against 0.54 J/m²). The dipole is unchecked. Where two metals' barriers were calculated to differ by 0.65 eV or more, the measured difference was typically a third of that, so a ranking of metals is the calculation's, and may not hold in real contacts. The 25 electron barriers that were calculated at 0.6 eV or less, with 1.5 eV or more for holes, were 0.5 eV too low on average. About a fifth of the library was added after this comparison: most of its magnets, ordered alloys and semimetals, every crystal of over 24 atoms, and those with Pr, Nd or a noble gas. Eleven electron barriers with those metals, seven of them Cr's, were then 0.77 eV off, or 0.43 without Cr on BN, which was 2.2 eV too low. Three more were stopped unfinished.", "properties": {"electron barrier": {"bar": "missed, with an error in a change of substrate of 0.63 eV, against a bar of 0.40 and 1.31 for predicting no change", "least_change_taken_as_resolved": "0.65 eV"}, "hole barrier": {"bar": "missed, with an error in a change of substrate of 0.80 eV, against a bar of 0.40 and 1.71 for predicting no change", "least_change_taken_as_resolved": "0.8 eV"}}, "failed": {"a barrier's change between two metals on one substrate": "an error of 0.44 eV, against a bar of 0.40 and 0.38 for predicting no change", "work of separation": "an error in a change of 1.04 J/m², against a bar of 0.45 and 0.54 for predicting no change"}}, "known_limit": "Against measurements of liquid metals on crystals with a gap, this method's works of separation did worse than predicting no change. They are those of ideal, clean faces, and can be many times the measured ones, above all on diamond, SiC and nitrides. Our DFT code often warns that a k-mesh, which is shifted off Γ, lacks the crystal's symmetry. For 107 bulk crystals with that warning, the HSE06 gaps were within 0.1 eV of VASP's. Its effect on the slabs is untested.", "warnings": ["Nothing tests how far the two crystals would react in time, or whether this interface could be grown. Other faces, endings or oxygen contents can give very different values."], "caution": "Some of these results are doubtful; see the notes after them.", "substrate": {"formula": "GaP", "space_group": "F-43m", "lattice_lengths_A": [5.434, 5.434, 5.434], "face": "(110)", "cells_in_the_ending": 1, "outer_planes_before_relaxing": "GaP, GaP at 1.9 Å", "on_the_relaxed_bare_face": "each element's outermost atom lies at a depth of 0.0 Å for P and 0.6 Å for Ga", "hse06_gap_eV": 2.21, "r2scan_rvv10_gap_without_spin_orbit_coupling_eV": 1.79, "spin_orbit_coupling_included": true, "bare_ionisation_energy_eV": 5.75, "bare_electron_affinity_eV": 3.53}, "film": {"formula": "SrSn2As2", "space_group": "R-3m", "lattice_lengths_A": [4.23, 4.23, 26.685], "face": "(0001)", "cells_in_the_ending": 1, "outer_planes_before_relaxing": "Sn, As at 1.4 Å", "on_the_relaxed_bare_face": "each element's outermost atom lies at a depth of 0.0 Å for Sn, 1.3 Å for As and 3.3 Å for Sr", "note": "The lattice lengths are the unstrained crystal's, and the bare levels the strained film's.", "bare_work_function_eV": 3.91}, "fit": "5 cells of SrSn₂As₂(0001) on 4 of GaP(110), with [10-10] along [1-10], in 83.5 Å² and 130 atoms; the film is strained by +4.9% and +2.8% in the plane and −3.9% along its normal", "values": {"electron_barrier_eV": 1.17, "hole_barrier_eV": 1.04, "work_of_separation_J_per_m2": 0.53, "shortest_distance_across_A": 2.76, "interface_dipole_eV": -0.8}, "standard_errors": {"electron_barrier_eV": 0.08, "hole_barrier_eV": 0.08, "interface_dipole_eV": 0.08}, "definitions": {"electron_barrier_eV": "The substrate's conduction edge less the Fermi level.", "hole_barrier_eV": "The Fermi level less the substrate's valence edge.", "work_of_separation_J_per_m2": "The energy to part the interface into two relaxed slabs, with the film still strained.", "shortest_distance_across_A": "The shortest distance between an atom of the substrate and one of the film.", "interface_dipole_eV": "How far joining raises the film's levels against the substrate's, from where a common vacuum level puts them.", "standard_errors": "Rough allowances for tied endings, a field in a slab, charge in r²SCAN's bands or a semimetal's gap on the k-mesh. They aren't statistical, and leave out the method's own error."}, "search": ["the learned potential PET-MAD, with D3's dispersion, relaxed 32 placings, and has a work of separation of 0.52 J/m² for this one", "GaP ends, before relaxing and in one cell of its face, in GaP, GaP at 1.9 Å", "SrSn₂As₂ ends, before relaxing and in one cell of its face, in Sn, As at 1.4 Å"], "other_endings": [], "bonding": "shortest distance across 2.76 Å (Sn–Ga, the film's atom first); contacts within 1.17 times their covalent radii and 0.7 Å of both atoms' shortest: Sn–Ga 2.4 per nm² at 2.76–2.80 Å", "structure": {"cell_A": [[-7.685, 0.0, 0.0], [-3.843, -10.869, 0.0], [0.0, 0.0, 48.0]], "symbols": "Ga P Ga P Ga P Ga P Ga P Ga P Ga P Ga P Ga P Ga P Ga P Ga P Ga P Ga P Ga P Ga P Ga P Ga P Ga P Ga P Ga P Ga P Ga P Ga P Ga P Ga P Ga P Ga P Ga P Ga P Ga P Ga P Ga P Ga P Ga P Ga P Ga P Ga P Ga P Ga P Sn As Sr As Sn Sn As Sr As Sn Sn As Sr As Sn Sn As Sr As Sn Sn As Sr As Sn Sn As Sr As Sn Sn As Sr As Sn Sn As Sr As Sn Sn As Sr As Sn Sn As Sr As Sn", "substrate_atoms": 80, "positions_from_the_learned_potential_A": [[-5.77, -3.1, 7.13], [-7.69, -4.23, 6.53], [-7.69, -5.43, 8.58], [-5.77, -1.36, 8.66], [-5.76, -2.73, 10.59], [-7.69, -4.1, 10.56], [-7.69, -5.43, 12.49], [-5.76, -1.36, 12.49], [-5.76, -2.72, 14.41], [-7.69, -4.08, 14.41], [-7.69, -5.43, 16.33], [-5.76, -1.36, 16.33], [-5.76, -2.72, 18.26], [-7.69, -4.08, 18.26], [-7.69, -5.44, 20.16], [-5.77, -1.37, 20.16], [-5.74, -2.7, 22.11], [-7.67, -4.04, 22.06], [-7.67, -5.56, 23.79], [-5.75, -1.46, 24.11], [-1.93, -3.1, 7.13], [-3.85, -4.23, 6.53], [-3.84, -5.43, 8.58], [-1.92, -1.36, 8.66], [-1.92, -2.73, 10.59], [-3.84, -4.1, 10.56], [-3.84, -5.43, 12.49], [-1.92, -1.36, 12.49], [-1.92, -2.72, 14.41], [-3.84, -4.08, 14.41], [-3.84, -5.43, 16.33], [-1.92, -1.36, 16.33], [-1.92, -2.72, 18.26], [-3.84, -4.08, 18.26], [-3.84, -5.43, 20.18], [-1.92, -1.38, 20.2], [-1.94, -2.74, 22.15], [-3.86, -4.11, 22.15], [-3.87, -5.77, 23.85], [-1.94, -1.47, 24.15], [-5.77, -8.53, 7.13], [-7.69, -9.67, 6.53], [-7.69, -10.87, 8.58], [-5.77, -6.79, 8.66], [-5.76, -8.17, 10.59], [-7.69, -9.53, 10.56], [-3.84, 0.0, 12.49], [-5.76, -6.79, 12.49], [-5.76, -8.15, 14.41], [-7.69, -9.51, 14.41], [-3.84, 0.0, 16.33], [-5.76, -6.79, 16.33], [-5.76, -8.15, 18.26], [-7.69, -9.51, 18.26], [-3.84, -0.03, 20.12], [-5.76, -6.79, 20.17], [-5.77, -8.14, 22.09], [-7.69, -9.48, 22.0], [-3.85, -0.3, 23.54], [-5.84, -6.98, 24.12], [-9.61, -8.53, 7.13], [-3.85, -9.67, 6.53], [-3.84, -10.87, 8.58], [-9.61, -6.79, 8.66], [-9.61, -8.17, 10.59], [-3.84, -9.53, 10.56], [0.0, 0.0, 12.49], [-9.61, -6.79, 12.49], [-9.61, -8.15, 14.41], [-3.84, -9.51, 14.41], [0.0, 0.0, 16.33], [-9.61, -6.79, 16.33], [-9.61, -8.15, 18.26], [-3.84, -9.51, 18.26], [-3.84, -10.86, 20.19], [-9.61, -6.79, 20.18], [-9.6, -8.13, 22.12], [-3.85, -9.5, 22.13], [-7.68, -0.14, 23.92], [-9.54, -6.9, 24.13], [-3.87, -10.45, 41.47], [-8.99, -10.45, 40.14], [-6.43, -1.75, 38.26], [-3.88, -10.45, 36.35], [-1.31, -1.75, 35.06], [-6.46, -1.76, 32.91], [-3.89, -10.45, 31.62], [-9.02, -10.45, 29.68], [-6.57, -1.75, 27.78], [-3.94, -10.39, 26.63], [-3.87, -1.76, 41.47], [-1.31, -1.75, 40.14], [-2.59, -3.93, 38.26], [-3.88, -1.76, 36.35], [-5.15, -3.93, 35.06], [-2.61, -3.93, 32.91], [-3.89, -1.75, 31.62], [-1.33, -1.74, 29.76], [-2.47, -3.97, 27.9], [-3.8, -1.84, 26.46], [-3.87, -6.11, 41.47], [-8.99, -6.1, 40.14], [-10.27, -8.27, 38.26], [-3.88, -6.1, 36.35], [-5.15, -8.27, 35.06], [-10.3, -8.28, 32.91], [-3.89, -6.1, 31.62], [-9.0, -6.14, 29.78], [-10.37, -8.23, 27.78], [-3.92, -5.97, 26.67], [-7.71, -3.93, 41.47], [-5.15, -3.93, 40.14], [-6.43, -6.1, 38.26], [-7.72, -3.93, 36.35], [-9.0, -6.1, 35.06], [-6.46, -6.11, 32.91], [-7.73, -3.93, 31.62], [-5.19, -3.9, 29.73], [-6.5, -6.06, 27.81], [-7.76, -3.95, 26.46], [-7.71, -8.28, 41.47], [-5.15, -8.28, 40.14], [-6.43, -10.45, 38.26], [-7.72, -8.28, 36.35], [-9.0, -10.45, 35.06], [-6.46, -10.45, 32.91], [-7.73, -8.28, 31.62], [-5.2, -8.27, 29.72], [-6.41, -10.45, 27.76], [-7.72, -8.2, 26.3]], "relaxed_positions_A": [[-5.77, -3.1, 7.13], [-7.69, -4.23, 6.53], [-7.69, -5.43, 8.58], [-5.77, -1.36, 8.66], [-5.76, -2.73, 10.59], [-7.69, -4.1, 10.56], [-7.69, -5.43, 12.49], [-5.76, -1.36, 12.49], [-5.76, -2.72, 14.41], [-7.69, -4.08, 14.41], [-7.69, -5.43, 16.33], [-5.76, -1.36, 16.33], [-5.76, -2.72, 18.26], [-7.69, -4.08, 18.26], [-7.69, -5.44, 20.17], [-5.77, -1.37, 20.18], [-5.74, -2.7, 22.13], [-7.67, -4.04, 22.08], [-7.68, -5.54, 23.84], [-5.75, -1.47, 24.13], [-1.93, -3.1, 7.13], [-3.85, -4.23, 6.53], [-3.84, -5.43, 8.58], [-1.92, -1.36, 8.66], [-1.92, -2.73, 10.59], [-3.84, -4.1, 10.56], [-3.84, -5.43, 12.49], [-1.92, -1.36, 12.49], [-1.92, -2.72, 14.41], [-3.84, -4.08, 14.41], [-3.84, -5.43, 16.33], [-1.92, -1.36, 16.33], [-1.92, -2.72, 18.26], [-3.84, -4.08, 18.26], [-3.84, -5.43, 20.2], [-1.92, -1.38, 20.2], [-1.94, -2.74, 22.16], [-3.86, -4.11, 22.17], [-3.87, -5.76, 23.88], [-1.94, -1.47, 24.15], [-5.77, -8.53, 7.13], [-7.69, -9.67, 6.53], [-7.69, -10.87, 8.58], [-5.77, -6.79, 8.66], [-5.76, -8.17, 10.59], [-7.69, -9.53, 10.56], [-3.84, 0.0, 12.49], [-5.76, -6.79, 12.49], [-5.76, -8.15, 14.41], [-7.69, -9.51, 14.41], [-3.84, 0.0, 16.33], [-5.76, -6.79, 16.33], [-5.76, -8.15, 18.26], [-7.69, -9.51, 18.26], [-3.84, -0.04, 20.12], [-5.76, -6.79, 20.18], [-5.77, -8.14, 22.1], [-7.69, -9.49, 22.0], [-3.85, -0.31, 23.54], [-5.85, -6.98, 24.12], [-9.61, -8.53, 7.13], [-3.85, -9.67, 6.53], [-3.84, -10.87, 8.58], [-9.61, -6.79, 8.66], [-9.61, -8.17, 10.59], [-3.84, -9.53, 10.56], [0.0, 0.0, 12.49], [-9.61, -6.79, 12.49], [-9.61, -8.15, 14.41], [-3.84, -9.51, 14.41], [0.0, 0.0, 16.33], [-9.61, -6.79, 16.33], [-9.61, -8.15, 18.26], [-3.84, -9.51, 18.26], [-3.85, -10.86, 20.2], [-9.61, -6.79, 20.18], [-9.6, -8.13, 22.13], [-3.84, -9.49, 22.14], [-7.69, -0.13, 23.95], [-9.54, -6.92, 24.14], [-3.86, -10.45, 41.5], [-8.99, -10.45, 40.17], [-6.43, -1.75, 38.29], [-3.87, -10.45, 36.38], [-1.31, -1.76, 35.08], [-6.45, -1.76, 32.94], [-3.88, -10.45, 31.65], [-9.03, -10.45, 29.66], [-6.6, -1.76, 27.78], [-3.95, -10.38, 26.63], [-3.86, -1.76, 41.5], [-1.3, -1.76, 40.17], [-2.59, -3.93, 38.29], [-3.87, -1.76, 36.38], [-5.15, -3.93, 35.08], [-2.61, -3.93, 32.94], [-3.88, -1.76, 31.65], [-1.34, -1.74, 29.76], [-2.45, -3.99, 27.91], [-3.78, -1.87, 26.45], [-3.86, -6.11, 41.5], [-8.99, -6.1, 40.17], [-10.27, -8.28, 38.29], [-3.87, -6.1, 36.38], [-5.15, -8.28, 35.08], [-10.3, -8.28, 32.94], [-3.88, -6.1, 31.65], [-9.0, -6.14, 29.77], [-10.38, -8.21, 27.78], [-3.92, -5.97, 26.68], [-7.71, -3.93, 41.5], [-5.15, -3.93, 40.17], [-6.43, -6.1, 38.29], [-7.72, -3.93, 36.38], [-8.99, -6.1, 35.08], [-6.45, -6.11, 32.94], [-7.73, -3.93, 31.65], [-5.19, -3.9, 29.72], [-6.48, -6.07, 27.81], [-7.76, -3.94, 26.45], [-7.71, -8.28, 41.5], [-5.15, -8.28, 40.17], [-6.43, -10.45, 38.29], [-7.72, -8.28, 36.38], [-8.99, -10.45, 35.08], [-6.45, -10.46, 32.94], [-7.73, -8.28, 31.65], [-5.2, -8.27, 29.72], [-6.41, -10.46, 27.76], [-7.69, -8.19, 26.26]], "largest_force_eV_per_A": 0.036}, "notes_on_the_results": {"warnings": ["SrSn₂As₂ has few states at its Fermi level, which its faces, strain or doping can therefore move, and it's calculated without spin–orbit coupling. On this k-mesh its slab shows a gap of 0.16 eV, within which that level is unsure, and the standard errors allow half of it."]}, "run_times": ["structure search with the learned potential PET-MAD and D3 (130 atoms): 347 s on 16 vCPUs (AMD EPYC).", "r²SCAN+rVV10 potentials and edges of a bulk crystal in our DFT code (2 atoms): 3 s on 16 vCPUs (AMD EPYC).", "HSE06 band edges of a bulk crystal in our DFT code (2 atoms): 8 s on 16 vCPUs (Intel Xeon).", "r²SCAN+rVV10 relaxation of a slab in our DFT code, 3 runs (50 to 130 atoms): 37 to 392 s each on 16 vCPUs (AMD EPYC).", "r²SCAN+rVV10 single point of a slab in our DFT code (130 atoms): 507 s on 60 vCPUs (Intel Xeon).", "r²SCAN+rVV10 single point of a slab in our DFT code, 2 runs (50 to 80 atoms): 95 to 122 s each on 16 vCPUs (AMD EPYC)."]}